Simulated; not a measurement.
{"formula": "Y5Sn3Se", "space_group": "P6_3/mcm", "property": "magnetic ground state among collinear orders", "method": {"name": "r²SCAN", "program": "dft", "known_error": "On metals with no moment on V to Ni or in an f shell in our tests, it told rightly whether a magnet has a net moment or is an antiferromagnet in 4 of 7, gave moments to 7 of 18 that have no magnetic order, and made weak magnets' moments several times too large. Its competing phases and elements may have used any of our builds. Put on one zero, their energies agreed within 0.13 meV per atom in nine of ten, but about one magnetic run in fifty ended in another state."}, "notes": ["The moments are spins alone, and a site's is that within a sphere whose radius is about 0.4 of its atom's shortest bond.", "A label such as Y1 counts that element's sites, in the structure's order.", "The values with spin–orbit coupling rest on a further run, with no atom moved and the spins started along c. All the others leave it out.", "The polarisation is averaged over about 0.1 eV."], "caution": "Some of these results are doubtful; see the notes after them.", "values": {"magnetic_order": "ferromagnetic", "kind_of_order_is_decided_in_this_method": false, "net_moment_μB_per_formula_unit": 0.28, "magnetisation_T": 0.013, "site_moments_μB": {"Y1": 0.04}, "spin_polarisation_at_fermi_level_percent": 12, "with_spin_orbit": {"net_spin_moment_μB_per_formula_unit": 0.52}, "without_it_on_the_same_k_points": {"net_spin_moment_μB_per_formula_unit": 0.51}, "list_of_orders": [{"order": "parallel spins", "energy_meV_per_magnetic_atom": 0}, {"order": "no moments", "energy_meV_per_magnetic_atom": 0.4}]}, "structure": {"cell": {"a": 9.085, "c": 6.772}, "sites": [["Y", "4d", "1/3", "2/3", 0], ["Y", "6g", 0.252, 0, 0.25], ["Sn", "6g", 0.6033, 0, 0.25], ["Se", "2b", 0, 0, 0]], "relaxed_in": "r²SCAN", "starting_structure": "a guess, made by putting other elements into another crystal's structure, and relaxing or resizing it with learned potentials"}, "ground_state": {"method": "r²SCAN", "program": "dft", "energy_above_hull_meV_per_atom": 0}, "notes_on_the_results": {"notes": ["By their coarse meshes of k-points, the list's energies can be several meV off.", "The magnetic order is undecided, since the lowest states are too close to rank with confidence. The values are for one of them. The pairs that Se bridges at over 140° are Y–Se–Y at 5.69 Å (180°). DFT often gives a metal weak moments that the real one lacks, so this one's may not be real.", "This is the lowest state found from seven collinear starts. The list's distances and energies, per Y, are from rougher runs with fewer k-points, on the structure relaxed from parallel spins. With the full k-points, and relaxed only where that promised a gain, the best other state lies 0.1 meV per Y higher.", "Its states at the Fermi level have no value with spin–orbit coupling, since the ground state and the further runs with it and without it don't all have the same net moment, which may or may not be the coupling's doing."]}}